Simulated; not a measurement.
{"reaction": "ZrCl4 + GeH4 → ZrHCl3 + GeH3Cl", "what": "Exchange of ligands in the gas: Cl on Zr changes places with H on the Ge of GeH4.", "about": "One reaction of two uncharged molecules in the gas. The first is a precursor for atomic layer or chemical vapour deposition, a fragment of one or the product of its earlier exchanges, and the other a co-reactant, etchant, by-product or radical that it may meet. Such reactions run where doses overlap, and are only analogues of those on a surface. The reaction was listed by rule, so the same pair may react faster in another way, and its molecules may never have been made. Each is taken as a monomer, though some, such as BH3 and many of Al's, dimerise. Formulas show which atoms are joined, and no multiple bonds.", "method": {"program": "PySCF 2.15.1, in Gaussian basis sets with density fitting. Elements beyond Kr have scalar-relativistic core potentials, and lighter ones no relativity.", "search": "The learned potential OrbMol-v2 searched each molecule's shapes, conformers and spins. It sought the path from random guesses with the bonds half made, and by drawing the free molecules together, and followed each saddle down on both sides. Isomers of one complex are taken to interconvert freely.", "structures": "The lowest few forms of each molecule and the lowest path's saddles were relaxed in ωB97X-D3(BJ), in def2-TZVP with def2-SVP on C and H. So were that path's intermediates, and the reactants' complex and the deepest one where the potential binds them by over 34 kJ/mol, in one whole spin. That functional also gave the harmonic vibrations (by finite differences), the dipoles, the Mayer bond orders and the Hirshfeld charges, whose free atoms are spherical, spin-restricted Hartree–Fock ones.", "energies": "Single points on those structures in def2-TZVPD, with no counterpoise correction. ωB97M-V is the main method, and each molecule has the spin that is lowest in it. Open shells are unrestricted, and so is a singlet saddle, pair's complex or molecule with a partly filled d shell, where ωB97X-D3(BJ) finds that lower. Those states were tested for stability only in that functional, from which the others start. The d⁰ molecules of Cr, Ru and Os were tested too, unless a doubt says otherwise, but are taken as open shells only where all four functionals prefer that by 8 kJ/mol or more, since exact exchange favours it. Other singlet molecules are restricted and untested. r²SCAN has no exact exchange, and usually puts barriers too low. Spin–orbit coupling is left out, but for the levels of free O, OH and halogen atoms, which are from separate first-order PBE0 runs in our DFT code.", "CCSD(T)": "On restricted Hartree–Fock orbitals with a frozen core, in def2-TZVPP, plus MP2's change on going to def2-QZVPP. It isn't extrapolated to a complete basis. Transition metals' outer s and p shells, and the d shells of Ga to Br and In to I, are correlated in these valence bases with no counterpoise correction, which overbinds their saddles and complexes (by up to 26 kJ/mol, or 39%, in a few tests in MP2).", "thermal_terms": "Ideal gases at 1 bar, of rigid rotors with unscaled harmonic vibrations, each in one conformer. The entropy of modes under about 100 cm⁻¹ is damped by Grimme's formula. All the methods share these terms.", "rates": "Transition-state theory from the free reactants over each saddle, with Eckart's tunnelling. That is in series with their meeting, as hard spheres 5 Å across, and with the products' parting, by detailed balance with such a meeting (or for a single product, with its falling apart at kT/h). They're forward rates, in the limit of high pressure, with any complex in a steady state. An error of 10 kJ/mol changes one eightfold at 300 °C. The shared entropies' error can be tenfold too, and isn't in the spread."}, "known_errors": ["Against measurements on small molecules, ωB97M-V missed three of our five marks. Its reaction enthalpies are off by 7 kJ/mol on average (8%) in 27 cases with no transition metal, which passed, and by 20 (24%) in 14 with one, which missed. Its 16 rates of abstraction are off threefold on average, which passed. Its 12 other rates are off twentyfold, and their changes between like cases by 106%, which missed. The worst are its only two of transition metals: Ti(NMe2)4 with NH3 is ten million times too slow, for no known reason, and Fe(CO)4 with H2, which changes spin, 20,000 times too fast. Its 20 activation energies are off by 7 kJ/mol (42%), which missed. In that order CCSD(T), which lacks that Ti case, is off by 6%, 16%, elevenfold, eightfold and 21%. Four more cases have no calculated rate. Nearly all the rates are of silanes and germanes, and none is of Mo, W, Ru, Rh or Ir, nor of an exchange between centres, a silylation, an addition to an oxo or a transfer of O.", "In 47 random cases with a rate, most of them small, a separate search from other random starts gave one over ten times higher in 1 (2%), by 300,000 times, and over ten times lower in 2.", "DFT refines only the potential's lowest saddle for a stage, unless that fails. "], "molecules": {"ZrCl4": {"spin": "singlet", "reacting_bonds": ["Zr–Cl 2.31 Å, order 1.12"], "charges_e": ["Zr +0.63"], "dipole_D": 0.01, "symmetry_number": 12}, "GeH4": {"spin": "singlet", "reacting_bonds": ["Ge–H 1.53 Å, order 0.96"], "charges_e": ["Ge +0.24"], "dipole_D": 0.0, "symmetry_number": 12}, "ZrHCl3": {"spin": "singlet", "reacting_bonds": ["Zr–H 1.82 Å, order 0.98"], "charges_e": ["Zr +0.64"], "dipole_D": 0.07, "symmetry_number": 3}, "GeH3Cl": {"spin": "singlet", "reacting_bonds": ["Ge–Cl 2.15 Å, order 1.01"], "charges_e": ["Ge +0.33"], "dipole_D": 2.04, "symmetry_number": 3}}, "reaction_enthalpy_at_298_K_kJ_mol": {"ωB97M-V": 129.2, "PW6B95-D3(BJ)": 134.5, "PBE0-D3(BJ)": 134.8, "r²SCAN-D4": 141.7, "CCSD(T)": 138.7, "range": "12.5 kJ/mol, 9% of their mean size", "signs": "agree"}, "of_which_zero_point_kJ_mol": -0.8, "reaction_entropy_at_298_K_J_mol_K": 28.4, "ωB97M-V_reaction_free_energy_at_1_bar_kJ_mol": {"100 °C": 118.3, "200 °C": 115.1, "300 °C": 111.8, "400 °C": 108.4}, "paths": [{"whole_spin": "singlet", "tries": 192, "path": "The lowest found. A lower one may exist.", "stages": [{"saddle_between": "the reactants' complex and the products' complex, by descents in DFT", "imaginary_mode_cm-1": "212i", "enthalpy_over_the_free_reactants_at_298_K_kJ_mol": {"ωB97M-V": 139.0, "PW6B95-D3(BJ)": 130.5, "PBE0-D3(BJ)": 130.8, "r²SCAN-D4": 138.6, "CCSD(T)": 141.4, "range": "10.9 kJ/mol, 8% of their mean size", "signs": "agree"}, "of_which_zero_point_kJ_mol": 6.1, "entropy_at_298_K_J_mol_K": -138.2, "parting": ["Zr–Cl 2.58 Å, order 0.54", "Ge–H 1.86 Å, order 0.35"], "forming": ["Zr–H 1.91 Å, order 0.55", "Ge–Cl 2.36 Å, order 0.62"], "other_bonds_between_the_two": ["Zr–Ge 2.92 Å, order 0.32", "Zr–H 2.46 Å, order 0.13"], "charge_on_the_first_reactants_atoms_e": -0.14, "structure_Å": "Zr 0.00 0.00 0.00; Cl -1.15 2.01 0.12; Cl -0.02 -0.85 2.17; Cl -0.43 -0.40 -2.52; Cl 2.28 0.35 -0.41; Ge -0.29 -2.51 -1.47; H 0.85 -2.27 -0.43; H -1.42 -3.49 -1.12; H 0.42 -3.03 -2.74; H -1.25 -1.41 -0.32"}], "lowest_complexes_found": [{"what": "the products' complex", "enthalpy_over_the_free_reactants_at_298_K_kJ_mol": {"ωB97M-V": 96.3, "PW6B95-D3(BJ)": 100.7, "PBE0-D3(BJ)": 102.0, "r²SCAN-D4": 110.6, "range": "14.3 kJ/mol, 14% of their mean size", "signs": "agree"}, "entropy_at_298_K_J_mol_K": -116.1, "parting": ["Zr–Cl 2.74 Å, order 0.35", "Ge–H 2.83 Å, order 0.03"], "forming": ["Zr–H 1.84 Å, order 0.93", "Ge–Cl 2.21 Å, order 0.82"], "charge_on_the_first_reactants_atoms_e": -0.11}]}], "rates": {"°C": [100, 200, 300, 400], "log10_rate_constant_cm3_per_molecule_and_s": {"ωB97M-V": [-33.1, -28.9, -26.1, -24.1], "PW6B95-D3(BJ)": [-31.9, -27.9, -25.3, -23.4], "PBE0-D3(BJ)": [-32.0, -28.0, -25.3, -23.4], "r²SCAN-D4": [-33.1, -28.8, -26.0, -24.0], "CCSD(T)": [-33.5, -29.1, -26.3, -24.2], "range": [1.6, 1.2, 1.0, 0.8]}, "ωB97M-V_log10_chance_per_collision": [-23.6, -19.4, -16.6, -14.6], "ωB97M-V_limited_at_300_°C_by": "a saddle", "ωB97M-V_tunnelling_factor_at_the_highest_saddle": [1.0, 1.0, 1.0, 1.0]}, "run_times": ["search over shapes, conformers and spins, with the learned potential OrbMol-v2, 4 runs (5 atoms): 10 to 15 s each on 4 vCPUs (AMD EPYC, Intel Xeon).", "ωB97X-D3(BJ) relaxations and vibrations, and single points in four functionals, in PySCF, 2 runs (5 atoms): 91 to 164 s each on 8 vCPUs (AMD EPYC).", "ωB97X-D3(BJ) relaxations and vibrations, and single points in four functionals, in PySCF, 2 runs (5 atoms): 24 to 82 s each on 4 vCPUs (AMD EPYC).", "search for a reaction's path, with the learned potential OrbMol-v2, 2 runs (10 atoms): 170 to 385 s each on 16 vCPUs (AMD EPYC).", "ωB97X-D3(BJ) saddle search and vibrations, and single points in four functionals, in PySCF (10 atoms): 2,928 s on 8 vCPUs (AMD EPYC).", "ωB97X-D3(BJ) relaxation of a complex, its vibrations, and single points in four functionals, in PySCF (10 atoms): 1,702 s on 8 vCPUs (AMD EPYC).", "CCSD(T) in a triple-zeta basis, and MP2 in that and a quadruple-zeta one, in PySCF (10 atoms): 1,725 s on 16 vCPUs (AMD EPYC).", "CCSD(T) in a triple-zeta basis, and MP2 in that and a quadruple-zeta one, in PySCF, 2 runs (5 atoms): 118 to 273 s each on 8 vCPUs (AMD EPYC).", "CCSD(T) in a triple-zeta basis, and MP2 in that and a quadruple-zeta one, in PySCF, 2 runs (5 atoms): 41 to 44 s each on 4 vCPUs (AMD EPYC)."]}